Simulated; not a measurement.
{"reaction": "HN(CH3)2 + cyclo[CH2SiH2CH2SiH2] → CH3N(CH3)SiH2CH2SiH2CH3", "site": "cyclo[CH2SiH2CH2SiH2] stands for a carbosilane ring of two Si. The surface is a low-k SiOCH.", "what": "Exchange, which opens the ring. It breaks H–N and Si–C, and makes H–C and Si–N.", "about": "In area-selective deposition, unwanted growth often starts at a few sites or flaws of the surface that should stay bare. This is one first reaction at such a site, of a precursor, a fragment of one, an inhibitor, a co-reactant or a by-product. The second reactant is a small molecule that stands for one site of a surface, and its other groups only cap the bonds that would go on into the solid. It's free in the gas, so it lacks the solid's stiffness, crowding and neighbouring sites, and a cap that bends round and binds can set a value or a trend. Each molecule is taken as a monomer, though some dimerise, as many of Al's do. The entropies and rates are those of two free molecules, so they don't give a chance of sticking to a surface. The reaction was listed by rule, so the same pair may react faster in another way, and its molecules may never have been made. A complex may be held by a cap, and needn't be the lowest. Formulas show which atoms were joined at the start, and no multiple bonds.", "method": {"program": "PySCF 2.15.1, in Gaussian basis sets with density fitting. Elements beyond Kr have scalar-relativistic core potentials, and lighter ones no relativity.", "search": "The learned potential OrbMol-v2 searched each molecule's shapes, conformers and spins. It sought the path from random guesses with the bonds half made, and by drawing the free molecules together, and followed each saddle down on both sides. Isomers of one complex are taken to interconvert freely.", "structures": "The lowest few forms of each molecule and the lowest path's saddles were relaxed in ωB97X-D3(BJ), in def2-TZVP with def2-SVP on C and H. So were that path's intermediates, and the reactants' complex and the deepest one where the potential binds them by over 34 kJ/mol, in one whole spin. That functional also gave the harmonic vibrations (by finite differences), the dipoles, the Mayer bond orders and the Hirshfeld charges, whose free atoms are spherical, spin-restricted Hartree–Fock ones.", "energies": "Single points on those structures in def2-TZVPD, with no counterpoise correction. ωB97M-V is the main method, and each molecule has the spin that is lowest in it. Open shells are unrestricted, and so is a singlet saddle, pair's complex or molecule with a partly filled d shell, where ωB97X-D3(BJ) finds that lower. Those states were tested for stability only in that functional, from which the others start. The d⁰ molecules of Cr, Ru and Os were tested too, unless a doubt says otherwise, but are taken as open shells only where all four functionals prefer that by 8 kJ/mol or more, since exact exchange favours it. Other singlet molecules are restricted and untested. r²SCAN has no exact exchange, and usually puts barriers too low. Spin–orbit coupling is left out, but for the levels of free O, OH and halogen atoms, which are from separate first-order PBE0 runs in our DFT code.", "CCSD(T)": "On restricted Hartree–Fock orbitals with a frozen core, in def2-TZVPP, plus MP2's change on going to def2-QZVPP. It isn't extrapolated to a complete basis. Transition metals' outer s and p shells, and the d shells of Ga to Br and In to I, are correlated in these valence bases with no counterpoise correction, which overbinds their saddles and complexes (by up to 26 kJ/mol, or 39%, in a few tests in MP2).", "thermal_terms": "Ideal gases at 1 bar, of rigid rotors with unscaled harmonic vibrations, each in one conformer. The entropy of modes under about 100 cm⁻¹ is damped by Grimme's formula. All the methods share these terms.", "rates": "Transition-state theory from the free reactants over each saddle, with Eckart's tunnelling. That is in series with their meeting, as hard spheres 5 Å across, and with the products' parting, by detailed balance with such a meeting (or for a single product, with its falling apart at kT/h). They're forward rates, in the limit of high pressure, with any complex in a steady state. An error of 10 kJ/mol changes one eightfold at 300 °C. The shared entropies' error can be tenfold too, and isn't in the spread."}, "known_errors": ["Against measurements on small molecules, ωB97M-V missed three of our five marks. Its reaction enthalpies are off by 7 kJ/mol on average (8%) in 27 cases with no transition metal, which passed, and by 20 (24%) in 14 with one, which missed. Its 16 rates of abstraction are off threefold on average, which passed. Its 12 other rates are off twentyfold, and their changes between like cases by 106%, which missed. The worst are its only two of transition metals: Ti(NMe2)4 with NH3 is ten million times too slow, for no known reason, and Fe(CO)4 with H2, which changes spin, 20,000 times too fast. Its 20 activation energies are off by 7 kJ/mol (42%), which missed. In that order CCSD(T), which lacks that Ti case, is off by 6%, 16%, elevenfold, eightfold and 21%. Four more cases have no calculated rate. Nearly all the rates are of silanes and germanes, and none is of Mo, W, Ru, Rh or Ir, nor of an exchange between centres, a silylation, an addition to an oxo or a transfer of O.", "In 47 random cases with a rate, most of them small, a separate search from other random starts gave one over ten times higher in 1 (2%), by 300,000 times, and over ten times lower in 2.", "DFT refines only the potential's lowest saddle for a stage, unless that fails. ", "No site's model was checked against a measurement on a surface. So a small difference between two sites may be chance."], "molecules": {"HN(CH3)2": {"spin": "singlet", "reacting_bonds": ["H–N 1.01 Å, order 0.98"], "dipole_D": 1.07, "symmetry_number": 1}, "cyclo[CH2SiH2CH2SiH2]": {"spin": "singlet", "reacting_bonds": ["Si–C 1.89 Å, order 1.03"], "charges_e": ["Si +0.34"], "dipole_D": 0.4, "symmetry_number": 2}, "CH3N(CH3)SiH2CH2SiH2CH3": {"spin": "singlet", "reacting_bonds": ["H–C 1.10 Å, order 0.93", "Si–N 1.72 Å, order 1.07"], "charges_e": ["Si +0.35"], "dipole_D": 0.71, "symmetry_number": 1}}, "the_parted_bond_in_the_product": "H–N 4.30 Å, order 0.00", "reaction_enthalpy_at_298_K_kJ_mol": {"ωB97M-V": -136.3, "PW6B95-D3(BJ)": -129.6, "PBE0-D3(BJ)": -131.2, "r²SCAN-D4": -134.9, "CCSD(T)": -136.5, "range": "6.9 kJ/mol, 5% of their mean size", "signs": "agree"}, "of_which_zero_point_kJ_mol": 4.2, "reaction_entropy_at_298_K_J_mol_K": -142.4, "ωB97M-V_reaction_free_energy_at_1_bar_kJ_mol": {"100 °C": -82.4, "200 °C": -67.3, "300 °C": -52.2, "400 °C": -37.2}, "paths": [{"whole_spin": "singlet", "tries": 128, "path": "The lowest found. A lower one may exist.", "stages": [{"imaginary_mode_cm-1": "306i", "enthalpy_over_the_free_reactants_at_298_K_kJ_mol": {"ωB97M-V": 94.9, "PW6B95-D3(BJ)": 99.4, "PBE0-D3(BJ)": 89.8, "r²SCAN-D4": 90.8, "CCSD(T)": 94.9, "range": "9.6 kJ/mol, 10% of their mean size", "signs": "agree"}, "of_which_zero_point_kJ_mol": 1.7, "entropy_at_298_K_J_mol_K": -169.7, "parting": ["H–N 1.07 Å, order 0.74", "Si–C 2.57 Å, order 0.40"], "forming": ["H–C 1.88 Å, order 0.29", "Si–N 1.89 Å, order 0.69"], "charge_on_the_first_reactants_atoms_e": 0.35, "structure_Å": "C 0.00 0.00 0.00; H -0.85 -0.16 0.68; H -0.22 0.84 -0.67; H 0.17 -0.90 -0.60; N 1.21 0.32 0.78; H 1.22 1.31 1.16; C 1.53 -0.67 1.82; H 1.82 -1.62 1.34; H 0.66 -0.84 2.46; H 2.36 -0.29 2.43; C 2.36 2.81 1.17; H 1.69 3.25 1.93; H 2.44 3.52 0.33; Si 2.70 0.74 -0.31; H 2.68 -0.62 -0.97; H 2.28 1.64 -1.40; C 4.38 0.94 0.46; H 5.04 1.36 -0.32; H 4.82 0.00 0.80; Si 3.96 2.23 1.79; H 3.79 1.49 3.08; H 5.13 3.15 2.00"}]}], "rates": {"°C": [100, 200, 300, 400], "log10_rate_constant_cm3_per_molecule_and_s": {"ωB97M-V": [-28.6, -25.6, -23.7, -22.3], "PW6B95-D3(BJ)": [-29.2, -26.1, -24.1, -22.6], "PBE0-D3(BJ)": [-27.9, -25.1, -23.2, -21.9], "r²SCAN-D4": [-28.0, -25.2, -23.3, -21.9], "CCSD(T)": [-28.6, -25.6, -23.7, -22.3], "range": [1.3, 1.0, 0.9, 0.7]}, "ωB97M-V_log10_chance_per_collision": [-19.2, -16.3, -14.4, -13.0], "ωB97M-V_limited_at_300_°C_by": "a saddle", "ωB97M-V_tunnelling_factor_at_the_highest_saddle": [1.1, 1.0, 1.0, 1.0]}, "run_times": ["search over shapes, conformers and spins, with the learned potential OrbMol-v2, 3 runs (10 to 22 atoms): 24 to 111 s each on 4 vCPUs (AMD EPYC).", "ωB97X-D3(BJ) relaxations and vibrations, and single points in four functionals, in PySCF, 2 runs (10 to 12 atoms): 95 to 348 s each on 4 vCPUs (AMD EPYC).", "ωB97X-D3(BJ) relaxations and vibrations, and single points in four functionals, in PySCF (22 atoms): 1,299 s on 8 vCPUs (AMD EPYC).", "search for a reaction's path, with the learned potential OrbMol-v2, 2 runs (22 atoms): 448 to 653 s each on 16 vCPUs (AMD EPYC, Intel Xeon).", "ωB97X-D3(BJ) saddle search and vibrations, and single points in four functionals, in PySCF (22 atoms): 1,410 s on 8 vCPUs (AMD EPYC).", "CCSD(T) in a triple-zeta basis, and MP2 in that and a quadruple-zeta one, in PySCF, 2 runs (22 atoms): 2,625 to 3,961 s each on 32 vCPUs (AMD EPYC).", "CCSD(T) in a triple-zeta basis, and MP2 in that and a quadruple-zeta one, in PySCF (10 atoms): 91 s on 4 vCPUs (AMD EPYC).", "CCSD(T) in a triple-zeta basis, and MP2 in that and a quadruple-zeta one, in PySCF (12 atoms): 430 s on 8 vCPUs (Intel Xeon)."]}